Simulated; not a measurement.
{"formula": "CePt3Be2", "space_group": "P6/mmm", "property": "plasma frequency and Fermi velocity", "method": {"name": "r²SCAN", "program": "The DFT code and BoltzTraP2 26.3.1", "known_error": "In our tests on 28 metals, its plasma frequencies missed the measured ones by 13% in the median and were mostly too high, most of all in the magnets Fe and FeSn, at 1.7 and 2.6 times the measured."}, "notes": ["These are the figures of the magnetic order that is given, and can change much with that order.", "Where Ce's 4f states lie at the Fermi level, their correlation can make the real velocity and plasma frequency far lower.", "The remaining notes are on the crystal's structure and ground state.", "r²SCAN leaves the 4f electron of trivalent Ce at the Fermi level, which can make an insulator a metal. A partly filled 4f shell has several states in r²SCAN, and a calculation can end in one that is up to 0.1 eV per atom above the lowest.", "r²SCAN can give a metal moments that are too large, or that the real one lacks, and can choose the wrong order."], "caution": "Some of these results are doubtful; see the notes after them.", "values": {"plasma_frequency_eV": null, "rms_fermi_velocity_1e5_m_per_s": null, "resistivity_times_mean_free_path_1e-16_ohm_m2": null}, "structure": {"cell": {"a": 5.495, "c": 3.532}, "sites": [["Ce", "1a", 0, 0, 0], ["Pt", "3g", 0.5, 0, 0.5], ["Be", "2c", "1/3", "2/3", 0]], "relaxed_in": "r²SCAN", "starting_structure": "a guess, made by putting other elements into another crystal's structure, and relaxing or resizing it with learned potentials"}, "ground_state": {"method": "r²SCAN", "program": "dft", "energy_above_hull_meV_per_atom": 0, "magnetic_order": "antiferromagnetic"}, "notes_on_the_results": {"notes": ["The sums over the Fermi surface are at 300 K, without spin–orbit coupling. The plasma frequency is Drude's, unscreened. All electrons are taken to have one mean free path λ, which isn't calculated. Correlations that make electrons heavier are left out. The figures below failed a check, so they are only a guide, and aren't given as values.", "The plasma frequency is 2.92 eV in the ab plane and 5.38 along c, with a root mean square of 3.91. The root-mean-square velocity is 4.72 × 10⁵ m/s. On their own k-mesh, these sums have 0.41 states per eV and atom at the Fermi level.", "The resistivity times λ is 25.2 × 10⁻¹⁶ Ω m² in the ab plane and 11.0 along c, with a harmonic mean of 17.6.", "These figures aren't settled: between the two densest k-meshes that were used, the lowest, the middle and the highest plasma frequency differ by 0.01, 0.05 and 0.62 eV, and their root mean square by 7%.", "These figures fail our check of the slopes at some points, where the interpolated ones are about 12% too shallow."]}, "run_times": {"this_property": ["r²SCAN single point with band energies, 53 runs (24 atoms, 252 k-points, spin-polarised): from 99 s (bands at 72 k-points) to 8.0 min (bands at 329 k-points) on 16 vCPUs, summing to 3.7 h.", "BoltzTraP2, band interpolation and Boltzmann transport, 4 runs (24 atoms, 22 bands): from 6 s (72 irreducible k-points) to 10 s (1,272 irreducible k-points) on 4 vCPUs (AMD EPYC), summing to 32 s.", "BoltzTraP2, band interpolation and Boltzmann transport, 2 runs (24 atoms, 22 bands): 39 s (3,554 irreducible k-points) and 4.8 min (9,522 irreducible k-points) on 32 vCPUs (AMD EPYC).", "Together these used 63 vCPU-hours."]}}